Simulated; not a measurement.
{"series": "Interstitials at the single Shockley stacking fault (3,1) on (0 0 0 1) in 4H-SiC", "what_changes": "the guest", "about": "These values are gathered from the members' own records, and the series may have further members that aren't given here. A pair of members is compared in the methods that have both. The methods disagree on it if two put it in opposite orders, each by more than any stated margin, and it's otherwise too close to tell if one is within that margin. Signs are counted likewise. A percentage is null where the mean size is within the margin. Agreement between methods doesn't show that they're right.", "quantities": [{"quantity": "the segregation energy on the lowest site found near the fault's middle, in eV", "methods_and_checks": [{"for": ["interstitial H, at a charge of +1", "interstitial Li, at a charge of +1", "interstitial Na, at a charge of +1", "interstitial Cu, at a charge of +1"], "about": "Each energy is against a site far from the fault, and is negative where the fault binds the guest. The fault is polar: in r²SCAN an electron's potential energy steps by −0.009 eV across it, as the height rises towards the cation face. So a positive guest lies 0.009 eV higher anywhere above the fault, until free carriers screen the step. Its energies are shifted to count from the crystal on the other side, with the repeated cell's own field taken out. Every method takes r²SCAN's step, so they agree more than they otherwise would. r²SCAN relaxed a member in VASP 6.6.1, with plane waves and PAW, and any other functional is a single point on that structure, scaled to its own volume but for HSE06, which had one k-point and adds r²SCAN's change from that to its mesh. No segregation energy has been checked against a measurement. Any checks and tests that are quoted were made in another program, our DFT code, on like cells. On 33 cases in semiconductors, the two programs' segregation energies differed on average by 0.005 eV (2%) in r²SCAN and 0.004 (2%) in HSE06, and at most by 0.04 of 1.5 eV."}, {"for": ["interstitial He, neutral"], "about": "Each energy is against a site far from the fault, and is negative where the fault binds the guest. r²SCAN relaxed a member in VASP 6.6.1, with plane waves and PAW, and any other functional is a single point on that structure, scaled to its own volume but for HSE06, which had one k-point and adds r²SCAN's change from that to its mesh. No segregation energy has been checked against a measurement. Any checks and tests that are quoted were made in another program, our DFT code, on like cells. On 33 cases in semiconductors, the two programs' segregation energies differed on average by 0.005 eV (2%) in r²SCAN and 0.004 (2%) in HSE06, and at most by 0.04 of 1.5 eV."}], "members": [{"member": "interstitial H, at a charge of +1", "note": "A relaxation ended before it had converged.", "r2SCAN": 0.004, "HSE06": 0.006, "PBEsol": 0.014}, {"member": "interstitial He, neutral", "r2SCAN": -0.009, "HSE06": -0.007, "PBEsol": -0.009}, {"member": "interstitial Li, at a charge of +1", "r2SCAN": 0.015, "HSE06": 0.014, "PBEsol": 0.013}, {"member": "interstitial Na, at a charge of +1", "r2SCAN": 0.006, "HSE06": 0.007, "PBEsol": 0.007}, {"member": "interstitial Cu, at a charge of +1", "r2SCAN": 0.014, "HSE06": 0.014, "PBEsol": 0.01}], "agreement": {"margin": 0.01, "all methods": {"on_each_member's_sign": {"agree": 1, "disagree": 0, "too_close_to_tell": 4}, "on_each_pair's_order": {"agree": 4, "disagree": 0, "too_close_to_tell": 6}}, "HSE06 against r2SCAN": {"on_each_member's_sign": {"agree": 2, "disagree": 0, "too_close_to_tell": 3}, "on_each_pair's_order": {"agree": 4, "disagree": 0, "too_close_to_tell": 6}, "mean_difference": 0.0008, "mean_absolute_difference_as_percent_of_the_mean_size": null, "mean_absolute_difference_in_changes_between_members_as_percent_of_their_mean_size": 13.8}, "PBEsol against r2SCAN": {"on_each_member's_sign": {"agree": 1, "disagree": 0, "too_close_to_tell": 4}, "on_each_pair's_order": {"agree": 4, "disagree": 0, "too_close_to_tell": 6}, "mean_difference": 0.001, "mean_absolute_difference_as_percent_of_the_mean_size": null, "mean_absolute_difference_in_changes_between_members_as_percent_of_their_mean_size": 53.4}}}]}